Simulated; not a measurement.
{"series": "Adsorption of OHx on bare α-MoO₃(010)", "what_changes": "the number of H", "about": "These values are gathered from the members' own records, and the series may have further members that aren't given here. A pair of members is compared in the methods that have both. The methods disagree on it if two put it in opposite orders, each by more than any stated margin, and it's otherwise too close to tell if one is within that margin. Signs are counted likewise. A percentage is null where the mean size is within the margin. Agreement between methods doesn't show that they're right.", "quantities": [{"quantity": "adsorption energy, in eV", "methods_and_checks": ["Plane-wave PAW DFT, with one adsorbate in a periodic slab's cell. A learned potential proposed the poses, r²SCAN+rVV10 relaxed the best, and the other functionals took its lowest structure, which they relaxed again on metals and left as it was elsewhere, so another form may be lower in them. Each value is for the lowest structure found in which the adsorbate stays whole, counted from the clean slab and the free adsorbate, and is negative for binding. A member that reacted in every start, or in effect in its lowest structure, is missing. Reactions weren't searched for and no barrier was calculated, so a member with no remark on a lower product may be only metastable too. Members can also differ in their cell, as each one's coverage shows, and unlike surfaces in their slab's thickness and in how fully they're ended."], "members": [{"member": "O", "note": "0.8 per nm²; O bonded to the surface's Mo at 1.89 Å; its class is unchecked against measurements", "r²SCAN+rVV10": -2.08, "rev-vdW-DF2": -2.39, "RPBE-D3": -1.91, "HSE06-D3": -1.78, "ωB97M-V": -1.77}, {"member": "OH", "note": "0.8 per nm²; no bond to the surface; its class is unchecked against measurements", "r²SCAN+rVV10": -0.3, "rev-vdW-DF2": -0.22, "RPBE-D3": -0.18, "HSE06-D3": -0.17, "ωB97M-V": -0.25}, {"member": "H2O", "note": "0.8 per nm²; hydrogen-bonded", "r²SCAN+rVV10": -0.37, "rev-vdW-DF2": -0.25, "RPBE-D3": -0.21, "HSE06-D3": -0.25, "ωB97M-V": -0.34}], "agreement": {"margin": 0.05, "all methods": {"on_each_member's_sign": {"agree": 3, "disagree": 0}, "on_each_pair's_order": {"agree": 2, "disagree": 0, "too_close_to_tell": 1}}, "rev-vdW-DF2 against r²SCAN+rVV10": {"on_each_member's_sign": {"agree": 3, "disagree": 0}, "on_each_pair's_order": {"agree": 2, "disagree": 0, "too_close_to_tell": 1}, "mean_difference": -0.0367, "mean_absolute_difference_as_percent_of_the_mean_size": 18.5, "mean_absolute_difference_in_changes_between_members_as_percent_of_their_mean_size": 24.2}, "RPBE-D3 against r²SCAN+rVV10": {"on_each_member's_sign": {"agree": 3, "disagree": 0}, "on_each_pair's_order": {"agree": 2, "disagree": 0, "too_close_to_tell": 1}, "mean_difference": 0.15, "mean_absolute_difference_as_percent_of_the_mean_size": 16.4, "mean_absolute_difference_in_changes_between_members_as_percent_of_their_mean_size": 2.8}, "HSE06-D3 against r²SCAN+rVV10": {"on_each_member's_sign": {"agree": 3, "disagree": 0}, "on_each_pair's_order": {"agree": 3, "disagree": 0}, "mean_difference": 0.183, "mean_absolute_difference_as_percent_of_the_mean_size": 20.0, "mean_absolute_difference_in_changes_between_members_as_percent_of_their_mean_size": 10.1}, "ωB97M-V against r²SCAN+rVV10": {"on_each_member's_sign": {"agree": 3, "disagree": 0}, "on_each_pair's_order": {"agree": 3, "disagree": 0}, "mean_difference": 0.13, "mean_absolute_difference_as_percent_of_the_mean_size": 14.2, "mean_absolute_difference_in_changes_between_members_as_percent_of_their_mean_size": 15.7}}}]}